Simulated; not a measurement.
{"formula": "La9AlGe3S21", "space_group": "R3", "property": "band gap", "method": {"name": "HSE06, without phonons or spin–orbit coupling, but for the values that name the coupling", "program": "dft", "known_error": "In our tests on 150 semiconductors to which it gave 1 to 4 eV, HSE06 missed the measured gap by 0.3 eV on average, and was up to about 1 eV too narrow in ionic ones."}, "notes": ["Whether the gap is direct is left open, since the calculated cell is nearly 3 copies of a smaller one, whose bands it folds together."], "structure": {"cell": {"a": 17.906, "c": 17.609}, "sites": [["La", "9b", 0.0298, 0.8331, 0], ["La", "9b", 0.0339, 0.8474, 0.6644], ["La", "9b", 0.037, 0.8365, 0.3262], ["La", "9b", 0.1674, 0.4682, 0.4936], ["La", "9b", 0.1697, 0.4671, 0.165], ["La", "9b", 0.1799, 0.4802, 0.8321], ["Al", "3a", 0, 0, 0.4073], ["Al", "3a", 0, 0, 0.9073], ["Ge", "9b", 0.0003, 0.3302, 0.0242], ["Ge", "9b", 0.0043, 0.6695, 0.5243], ["S", "9b", 0.006, 0.3368, 0.9005], ["S", "9b", 0.0078, 0.6683, 0.4005], ["S", "9b", 0.0141, 0.4555, 0.4067], ["S", "9b", 0.0214, 0.8945, 0.8296], ["S", "9b", 0.022, 0.8966, 0.4819], ["S", "9b", 0.0243, 0.4553, 0.0733], ["S", "9b", 0.0257, 0.8791, 0.1589], ["S", "9b", 0.0258, 0.4602, 0.7409], ["S", "9b", 0.1211, 0.7698, 0.9081], ["S", "9b", 0.124, 0.0186, 0.9825], ["S", "9b", 0.1239, 0.7624, 0.2389], ["S", "9b", 0.1256, 0.7748, 0.574], ["S", "9b", 0.128, 0.0248, 0.3294], ["S", "9b", 0.1475, 0.0259, 0.658]], "relaxed_in": "r²SCAN", "starting_structure": "a guess, made by putting other elements into another crystal's structure, and relaxing or resizing it with learned potentials"}, "values": {"band_gap_eV": 2.87, "gap_type": null, "least_direct_gap_eV": null, "band_gap_with_spin_orbit_eV": 2.84}, "ground_state": {"method": "r²SCAN", "program": "dft", "energy_above_hull_meV_per_atom": 0, "band_gap_eV": 2.36, "magnetic_order": "none"}, "notes_on_the_results": {"notes": ["The gap with spin–orbit coupling is HSE06's, less the 0.03 eV that the coupling takes from the gap in r²SCAN on this structure."]}, "run_times": {"this_property": ["HSE06 single point with band energies (68 atoms, 4 k-points, bands at 3 k-points): 4.1 min on 32 vCPUs (Intel Xeon).", "r²SCAN+SOC single point with band energies (68 atoms, 2×2×2 k-mesh, with a search for the band edges over many further k-points): 20 min on 16 vCPUs (AMD EPYC).", "Together these used 7.6 vCPU-hours.", "Of these, the runs added for a study of the band edges with spin–orbit coupling (methods run: r²SCAN+SOC) used 5.5 vCPU-hours.", "A calculation may also rest on runs that weren't added for it."]}}